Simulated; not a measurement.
{"reaction": "RuF5 + (CH3)3CNH2 → Ru((CH3)3CNH)F4 + HF", "what": "Protolysis in the gas: the (CH3)3CNH of (CH3)3CNH2 takes the place of F on Ru, and that leaves with its H.", "about": "One reaction of two uncharged molecules in the gas. The first is a precursor for atomic layer or chemical vapour deposition, a fragment of one or the product of its earlier exchanges, and the other a co-reactant, etchant, by-product or radical that it may meet. Such reactions run where doses overlap, and are only analogues of those on a surface. The reaction was listed by rule, so the same pair may react faster in another way, and its molecules may never have been made. Each is taken as a monomer, though some, such as BH3 and many of Al's, dimerise. Formulas show which atoms are joined, and no multiple bonds.", "method": {"program": "PySCF 2.15.1, in Gaussian basis sets with density fitting. Elements beyond Kr have scalar-relativistic core potentials, and lighter ones no relativity.", "search": "The learned potential OrbMol-v2 searched each molecule's shapes, conformers and spins. It sought the path from random guesses with the bonds half made, and by drawing the free molecules together, and followed each saddle down on both sides. Isomers of one complex are taken to interconvert freely.", "structures": "The lowest few forms of each molecule and the lowest path's saddles were relaxed in ωB97X-D3(BJ), in def2-TZVP with def2-SVP on C and H. So were that path's intermediates, and the reactants' complex and the deepest one where the potential binds them by over 34 kJ/mol, in one whole spin. That functional also gave the harmonic vibrations (by finite differences), the dipoles, the Mayer bond orders and the Hirshfeld charges, whose free atoms are spherical, spin-restricted Hartree–Fock ones.", "energies": "Single points on those structures in def2-TZVPD, with no counterpoise correction. ωB97M-V is the main method, and each molecule has the spin that is lowest in it. Open shells are unrestricted, and so is a singlet saddle, pair's complex or molecule with a partly filled d shell, where ωB97X-D3(BJ) finds that lower. Those states were tested for stability only in that functional, from which the others start. The d⁰ molecules of Cr, Ru and Os were tested too, unless a doubt says otherwise, but are taken as open shells only where all four functionals prefer that by 8 kJ/mol or more, since exact exchange favours it. Other singlet molecules are restricted and untested. r²SCAN has no exact exchange, and usually puts barriers too low. Spin–orbit coupling is left out, but for the levels of free O, OH and halogen atoms, which are from separate first-order PBE0 runs in our DFT code.", "thermal_terms": "Ideal gases at 1 bar, of rigid rotors with unscaled harmonic vibrations, each in one conformer. The entropy of modes under about 100 cm⁻¹ is damped by Grimme's formula. All the methods share these terms.", "rates": "Transition-state theory from the free reactants over each saddle, with Eckart's tunnelling. That is in series with their meeting, as hard spheres 5 Å across, and with the products' parting, by detailed balance with such a meeting (or for a single product, with its falling apart at kT/h). They're forward rates, in the limit of high pressure, with any complex in a steady state. An error of 10 kJ/mol changes one eightfold at 300 °C. The shared entropies' error can be tenfold too, and isn't in the spread."}, "known_errors": ["Against measurements on small molecules, ωB97M-V missed three of our five marks. Its reaction enthalpies are off by 7 kJ/mol on average (8%) in 27 cases with no transition metal, which passed, and by 20 (24%) in 14 with one, which missed. Its 16 rates of abstraction are off threefold on average, which passed. Its 12 other rates are off twentyfold, and their changes between like cases by 106%, which missed. The worst are its only two of transition metals: Ti(NMe2)4 with NH3 is ten million times too slow, for no known reason, and Fe(CO)4 with H2, which changes spin, 20,000 times too fast. Its 20 activation energies are off by 7 kJ/mol (42%), which missed. In that order CCSD(T), which lacks that Ti case, is off by 6%, 16%, elevenfold, eightfold and 21%. Four more cases have no calculated rate. Nearly all the rates are of silanes and germanes, and none is of Mo, W, Ru, Rh or Ir, nor of an exchange between centres, a silylation, an addition to an oxo or a transfer of O.", "In 47 random cases with a rate, most of them small, a separate search from other random starts gave one over ten times higher in 1 (2%), by 300,000 times, and over ten times lower in 2.", "DFT refines only the potential's lowest saddle for a stage, unless that fails. "], "molecules": {"RuF5": {"spin": "quartet", "reacting_bonds": ["Ru–F 1.83 Å, order 0.89"], "charges_e": ["Ru +1.02"], "dipole_D": 0.68, "symmetry_number": 4}, "(CH3)3CNH2": {"spin": "singlet", "reacting_bonds": ["H–N 1.02 Å, order 0.99"], "dipole_D": 1.29, "symmetry_number": 1}, "Ru((CH3)3CNH)F4": {"spin": "doublet", "other_spins_over_it_kJ_mol": {"quartet": {"ωB97M-V": 35.3, "PW6B95-D3(BJ)": 31.3, "PBE0-D3(BJ)": 25.7, "r²SCAN-D4": 14.0}}, "reacting_bonds": ["Ru–N 1.75 Å, order 1.50"], "charges_e": ["Ru +0.84"], "dipole_D": 5.93, "symmetry_number": 1}, "HF": {"spin": "singlet", "reacting_bonds": ["H–F 0.93 Å, order 0.97"], "dipole_D": 1.9, "symmetry_number": 1}}, "reaction_enthalpy_at_298_K_kJ_mol": {"ωB97M-V": -139.4, "PW6B95-D3(BJ)": -142.8, "PBE0-D3(BJ)": -132.9, "r²SCAN-D4": -103.8, "range": "39.0 kJ/mol, 30% of their mean size", "signs": "agree"}, "of_which_zero_point_kJ_mol": -5.2, "reaction_entropy_at_298_K_J_mol_K": -42.3, "ωB97M-V_reaction_free_energy_at_1_bar_kJ_mol": {"100 °C": -123.3, "200 °C": -118.6, "300 °C": -114.1, "400 °C": -109.6}, "paths": [{"whole_spin": "doublet", "tries": 176, "path": "The lowest found. A lower one may exist.", "stages": [{"saddle_between": "the reactants' complex and the products' complex, by descents on the potential, whose saddle is like this one", "imaginary_mode_cm-1": "571i", "enthalpy_over_the_free_reactants_at_298_K_kJ_mol": {"ωB97M-V": -40.0, "PW6B95-D3(BJ)": -41.5, "PBE0-D3(BJ)": -39.2, "r²SCAN-D4": -37.6, "range": "3.9 kJ/mol, 10% of their mean size", "signs": "agree"}, "of_which_zero_point_kJ_mol": -4.8, "entropy_at_298_K_J_mol_K": -183.0, "parting": ["Ru–F 2.19 Å, order 0.42", "H–N 1.45 Å, order 0.25"], "forming": ["Ru–N 1.93 Å, order 0.94", "H–F 1.05 Å, order 0.67"], "charge_on_the_first_reactants_atoms_e": -0.22, "spin_on_them": 1.03, "structure_Å": "Ru 0.00 0.00 0.00; F 1.10 -0.55 1.42; F -0.76 1.25 1.10; F 1.42 0.68 -0.86; F -1.07 0.52 -1.43; F -1.65 -1.14 0.88; C 0.39 -3.90 -1.72; H 1.46 -3.95 -1.47; H -0.17 -4.45 -0.94; H 0.24 -4.43 -2.68; C -0.10 -2.45 -1.84; C 0.73 -1.70 -2.88; H 0.37 -0.67 -3.01; H 0.66 -2.22 -3.85; H 1.79 -1.67 -2.59; C -1.59 -2.43 -2.19; H -1.74 -2.88 -3.18; H -2.17 -3.01 -1.45; H -1.97 -1.40 -2.21; N 0.11 -1.87 -0.47; H 0.93 -2.24 0.00; H -1.07 -1.86 0.38"}]}, {"whole_spin": "quartet", "tries": 176, "path": "The lowest found. A lower one may exist.", "stages": [{"saddle_between": "the reactants' complex and the products' complex, by descents in DFT", "imaginary_mode_cm-1": "309i", "enthalpy_over_the_free_reactants_at_298_K_kJ_mol": {"ωB97M-V": -98.8, "PW6B95-D3(BJ)": -98.6, "PBE0-D3(BJ)": -99.1, "r²SCAN-D4": -102.8, "range": "4.2 kJ/mol, 4% of their mean size", "signs": "agree"}, "of_which_zero_point_kJ_mol": -1.4, "entropy_at_298_K_J_mol_K": -179.8, "parting": ["Ru–F 2.19 Å, order 0.37", "H–N 1.71 Å, order 0.12"], "forming": ["Ru–N 1.94 Å, order 0.96", "H–F 0.99 Å, order 0.78"], "other_bonds_between_the_two": ["F–N 3.77 Å, order 0.13"], "charge_on_the_first_reactants_atoms_e": -0.18, "spin_on_them": 2.8, "structure_Å": "Ru 0.00 0.00 0.00; F -0.49 1.20 -1.31; F -1.80 0.64 1.08; F 0.28 -1.18 1.39; F 1.35 -0.68 -0.99; F 1.04 1.29 0.86; C -1.04 -1.49 -2.96; H -0.30 -2.28 -2.75; H -0.50 -0.54 -3.07; H -1.53 -1.72 -3.91; C -2.08 -1.41 -1.84; C -2.84 -2.74 -1.74; H -3.57 -2.72 -0.91; H -3.39 -2.94 -2.67; H -2.15 -3.58 -1.57; C -3.07 -0.27 -2.09; H -3.84 -0.24 -1.29; H -3.58 -0.42 -3.05; H -2.56 0.70 -2.12; N -1.41 -1.22 -0.52; H -1.27 -2.10 -0.04; H -2.15 -0.14 0.58"}], "lowest_complexes_found": [{"what": "the reactants' complex", "enthalpy_over_the_free_reactants_at_298_K_kJ_mol": {"ωB97M-V": -239.3, "PW6B95-D3(BJ)": -233.9, "PBE0-D3(BJ)": -235.0, "r²SCAN-D4": -239.8, "range": "5.9 kJ/mol, 2% of their mean size", "signs": "agree"}, "entropy_at_298_K_J_mol_K": -185.8, "parting": ["Ru–F 1.85 Å, order 0.86", "H–N 1.02 Å, order 0.94"], "forming": ["Ru–N 2.11 Å, order 0.59", "H–F 2.49 Å, order 0.00"], "charge_on_the_first_reactants_atoms_e": -0.33, "spin_on_them": 3.0}]}], "rates": {"whole_spin": "quartet", "°C": [100, 200, 300, 400], "log10_rate_constant_cm3_per_molecule_and_s": {"ωB97M-V": [-9.5, -9.5, -9.4, -9.4], "PW6B95-D3(BJ)": [-9.5, -9.5, -9.4, -9.4], "PBE0-D3(BJ)": [-9.5, -9.5, -9.4, -9.4], "r²SCAN-D4": [-9.5, -9.5, -9.4, -9.4], "range": [0.0, 0.0, 0.0, 0.0]}, "ωB97M-V_log10_chance_per_collision": [0.0, 0.0, 0.0, 0.0], "ωB97M-V_limited_at_300_°C_by": "the reactants' meeting, so this is only a ceiling, and the need to line up can make the real rate far lower", "ωB97M-V_tunnelling_factor_at_the_highest_saddle": [1.0, 1.0, 1.0, 1.0]}, "doubts": ["Some of these results are doubtful; see the notes after them."], "notes_on_the_results": {"doubts": ["The doublet saddle mixes spins (⟨S²⟩ is 1.31 in ωB97M-V, for 0.75), so one determinant describes it poorly, and nothing was projected out.", "The rate is the quartet path's, which the products in their lowest spins can reach only by a change of spin. That crossing wasn't calculated, and can make it far slower, unless they can first form in that spin at little cost.", "Its highest saddle lies below the free reactants in electronic energy, where transition-state theory overstates the rate. No barrier was sought on the way into the complex before it."]}, "run_times": ["search over shapes, conformers and spins, with the learned potential OrbMol-v2, 4 runs (2 to 20 atoms): 12 to 97 s each on 4 vCPUs (AMD EPYC).", "ωB97X-D3(BJ) relaxations and vibrations, and single points in four functionals, in PySCF, 2 runs (6 to 20 atoms): 3,154 to 4,537 s each on 16 vCPUs (AMD EPYC).", "ωB97X-D3(BJ) relaxations and vibrations, and single points in four functionals, in PySCF, 2 runs (2 to 16 atoms): 10 to 340 s each on 4 vCPUs (AMD EPYC).", "search for a reaction's path, with the learned potential OrbMol-v2, 4 runs (22 atoms): 618 to 836 s each on 16 vCPUs (AMD EPYC).", "ωB97X-D3(BJ) saddle search and vibrations, and single points in four functionals, in PySCF, 2 runs (22 atoms): 7,108 to 7,920 s each on 16 vCPUs (AMD EPYC, Intel Xeon).", "ωB97X-D3(BJ) relaxation of a complex, its vibrations, and single points in four functionals, in PySCF (22 atoms): 2,715 s on 16 vCPUs (AMD EPYC)."]}